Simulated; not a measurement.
{"material": "P6₃mc GaN(11-20) on P-4m2 AlGaAs₂(112) [zincblende (110)]", "family": "junctions of semiconductors and insulators", "design": {"substrate": "AlGaAs2", "film": "GaN", "fit": 1}, "method": "One abrupt interface between two stoichiometric slabs in vacuum, at 0 K, with the film strained to the substrate. Indices are on the axes of each space group's standard setting. Each crystal was relaxed beforehand in r²SCAN+rVV10 in VASP. The learned potential PET-MAD ranked its faces and endings, and with D3 chose the arrangement, and but for magnetic metals and some other magnets set the film's thinning and inner displacements and each slab's far face, which DFT holds as they are. r²SCAN+rVV10 in our DFT code (PAW, 480 eV, dipole correction) relaxed up to 6 Å on each side of the interface, and the same atoms of each slab alone, for up to three pairs of endings. The values are those of the pair with the highest work of separation less the cost of its two cuts, which is the potential's less what the bare slabs gain in DFT. Band edges are those of the unstrained bulk crystals in HSE06, plus any spin–orbit shift from r²SCAN in VASP, lined up by the atoms' potentials in each slab's middle, and followed to the interface along any field there.", "check_against_measurements": {"summary": "The valence offsets were compared with published measurements on 103 pairs, whatever face was measured, and the conduction offsets on 40, many of them derived from measured gaps. They were 0.91 and 0.93 eV off (root mean square). Half of the valence offsets were within 0.38 eV, but 19 missed by over 1 eV, and the worst by 3.9 eV. Sorted afterwards, those with a face that is said to be made neutral by a partly filled plane, or with a warning of a field, did no better than predicting no change, and those with a gap of over 6 eV were about 1.2 eV off. The work and the dipole are unchecked. About a fifth of the library was added after this comparison: most of its magnets, ordered alloys and semimetals, every crystal of over 24 atoms, and those with Pr, Nd or a noble gas.", "properties": {"valence offset": {"bar": "missed, with a mean error in a change of 0.92 eV, against a bar of 0.35 and 1.76 for predicting no change", "least_change_taken_as_resolved": "0.95 eV"}, "conduction offset": {"bar": "missed, with a mean error in a change of 0.70 eV, against a bar of 0.35 and 1.42 for predicting no change", "least_change_taken_as_resolved": "0.95 eV"}}}, "warnings": ["AlGaAs₂ is a small ordered cell, which stands for a crystal whose mixed atoms are usually disordered. Its gap and band edges may differ from a random one's by a few tenths of an eV.", "Nothing tests how far the two crystals would react in time, or whether this interface could be grown. Other faces, endings or oxygen contents can give very different values."], "substrate": {"formula": "AlGaAs2", "space_group": "P-4m2", "lattice_lengths_A": [3.996, 3.996, 5.672], "face": "(112)", "cells_in_the_ending": 1, "outer_planes_before_relaxing": "AlGaAs₂, AlGaAs₂ at 2.0 Å", "on_the_relaxed_bare_face": "each element's outermost atom lies at a depth of 0.0 Å for As, 0.7 Å for Ga and 0.7 Å for Al", "hse06_gap_eV": 1.75, "r2scan_rvv10_gap_without_spin_orbit_coupling_eV": 1.46, "spin_orbit_coupling_included": true, "bare_ionisation_energy_eV": 5.47, "bare_electron_affinity_eV": 3.72}, "film": {"formula": "GaN", "space_group": "P6_3mc", "lattice_lengths_A": [3.182, 3.182, 5.183], "face": "(11-20)", "cells_in_the_ending": 1, "outer_planes_before_relaxing": "Ga₂N₂, Ga₂N₂ at 1.6 Å", "on_the_relaxed_bare_face": "each element's outermost atom lies at a depth of 0.0 Å for N and 0.2 Å for Ga", "note": "The lattice lengths are the unstrained crystal's, and the bare levels the strained film's.", "hse06_gap_eV": 3.2, "r2scan_rvv10_gap_without_spin_orbit_coupling_eV": 2.32, "spin_orbit_coupling_included": true, "bare_ionisation_energy_eV": 6.69, "bare_electron_affinity_eV": 3.49}, "fit": "3 cells of GaN(11-20) on 2 of AlGaAs₂(112), with [1-100] along [1-10], in 90.5 Å² and 232 atoms; the film is strained by +3.0% and +2.5% in the plane and −1.4% along its normal", "values": {"valence_offset_eV": -1.32, "conduction_offset_eV": 0.13, "work_of_separation_J_per_m2": 1.31, "shortest_distance_across_A": 1.9, "interface_dipole_eV": -0.1, "alignment": "between types I and II, as the two conduction edges are nearly level"}, "standard_errors": {}, "definitions": {"valence_offset_eV": "The film's valence edge less the substrate's.", "conduction_offset_eV": "The film's conduction edge less the substrate's.", "work_of_separation_J_per_m2": "The energy to part the interface into two relaxed slabs, with the film still strained.", "shortest_distance_across_A": "The shortest distance between an atom of the substrate and one of the film.", "interface_dipole_eV": "How far joining raises the film's levels against the substrate's, from where a common vacuum level puts them."}, "search": ["the learned potential PET-MAD, with D3's dispersion, relaxed 32 placings, and has a work of separation of 1.24 J/m² for this one", "AlGaAs₂ ends, before relaxing and in one cell of its face, in AlGaAs₂, AlGaAs₂ at 2.0 Å", "GaN ends, before relaxing and in one cell of its face, in Ga₂N₂, Ga₂N₂ at 1.6 Å", "AlGaAs₂'s indices are on its ordered cell's axes, and its (112) is the (110) face of its parent zincblende"], "other_endings": [], "bonding": "shortest distance across 1.90 Å (N–Al, the film's atom first); contacts within 1.17 times their covalent radii and 0.7 Å of both atoms' shortest: N–Al 2.2 per nm² at 1.90–1.93 Å, N–Ga 1.1 per nm² at 1.93 Å, N–As 2.2 per nm² at 1.98–2.00 Å, Ga–Ga 1.1 per nm² at 2.35 Å, Ga–As 3.3 per nm² at 2.40–2.47 Å, Ga–Al 1.1 per nm² at 2.49 Å", "structure": {"cell_A": [[5.651, 0.0, 0.0], [0.0, 16.013, 0.0], [0.0, 0.0, 53.76]], "symbols": "As Ga Al As As Ga Al As As Ga Al As As Ga Al As As Ga Al As As Ga Al As As Ga Al As As Ga Al As As Ga Al As As Ga Al As As Ga Al As As Ga Al As As Ga Al As As Ga Al As As Ga Al As As Ga Al As As Ga Al As As Ga Al As As Ga Al As As Ga Al As As Ga Al As As Ga Al As Ga Ga N N Ga Ga N N Ga Ga N N Ga Ga N N Ga Ga N N Ga Ga N N Ga Ga N N Ga Ga N N Ga Ga N N Ga Ga N N Ga Ga N N Ga Ga N N Ga Ga N N Ga Ga N N Ga Ga N N Ga Ga N N Ga Ga N N Ga Ga N N Ga Ga N N Ga Ga N N Ga Ga N N Ga Ga N N Ga Ga N N Ga Ga N N Ga Ga N N Ga Ga N N Ga Ga N N Ga Ga N N Ga Ga N N Ga Ga N N Ga Ga N N Ga Ga N N Ga Ga N N Ga Ga N N Ga Ga N N Ga Ga N N", "substrate_atoms": 88, "positions_from_the_learned_potential_A": [[4.04, 1.96, 7.28], [5.23, 3.95, 7.97], [5.23, 7.97, 7.96], [4.07, 5.96, 7.29], [1.42, 7.96, 9.53], [2.84, 1.95, 9.44], [2.84, 5.96, 9.42], [1.42, 3.96, 9.54], [4.21, 5.95, 11.49], [5.63, 7.95, 11.53], [5.64, 3.96, 11.54], [4.22, 1.96, 11.51], [1.41, 3.95, 13.51], [2.83, 5.95, 13.52], [2.83, 1.95, 13.52], [1.41, 7.96, 13.52], [4.24, 1.96, 15.52], [0.0, 3.96, 15.52], [0.0, 7.96, 15.52], [4.24, 5.96, 15.52], [1.41, 7.97, 17.52], [2.83, 1.96, 17.52], [2.83, 5.97, 17.52], [1.41, 3.97, 17.52], [4.24, 5.97, 19.52], [0.0, 7.98, 19.52], [0.0, 3.97, 19.52], [4.24, 1.97, 19.52], [1.41, 3.98, 21.52], [2.83, 5.98, 21.52], [2.83, 1.98, 21.52], [1.41, 7.99, 21.53], [4.27, 1.99, 23.45], [0.0, 4.01, 23.53], [0.02, 7.97, 23.56], [4.24, 6.0, 23.56], [1.42, 7.95, 25.62], [2.73, 1.95, 25.32], [2.94, 5.97, 25.62], [1.46, 4.03, 25.54], [4.44, 5.79, 27.7], [5.45, 15.95, 27.41], [0.24, 3.53, 27.58], [4.18, 1.98, 27.21], [4.04, 9.97, 7.28], [5.23, 11.96, 7.97], [5.23, 15.98, 7.96], [4.07, 13.96, 7.29], [1.42, 15.96, 9.53], [2.84, 9.96, 9.44], [2.84, 13.97, 9.42], [1.42, 11.97, 9.54], [4.21, 13.96, 11.49], [5.63, 15.96, 11.53], [5.64, 11.97, 11.54], [4.22, 9.97, 11.51], [1.41, 11.96, 13.51], [2.83, 13.96, 13.52], [2.83, 9.96, 13.52], [1.41, 15.96, 13.52], [4.24, 9.96, 15.52], [0.0, 11.97, 15.52], [0.0, 15.97, 15.52], [4.24, 13.97, 15.52], [1.41, 15.97, 17.52], [2.83, 9.97, 17.52], [2.83, 13.97, 17.52], [1.41, 11.98, 17.52], [4.24, 13.98, 19.52], [5.65, 15.98, 19.52], [0.0, 11.98, 19.52], [4.24, 9.98, 19.52], [1.41, 11.99, 21.52], [2.83, 13.99, 21.52], [2.83, 9.99, 21.52], [1.41, 15.99, 21.53], [4.22, 9.95, 23.59], [5.63, 11.96, 23.54], [0.0, 15.98, 23.48], [4.27, 13.99, 23.45], [1.37, 15.95, 25.46], [2.75, 10.03, 25.58], [2.8, 13.96, 25.37], [1.4, 12.01, 25.54], [4.25, 13.83, 27.27], [0.13, 8.04, 27.71], [0.54, 12.51, 27.83], [3.85, 9.79, 27.82], [0.07, 2.25, 46.27], [4.27, 15.59, 46.26], [0.25, 0.43, 46.48], [4.09, 13.77, 46.48], [3.09, 2.38, 45.0], [1.26, 15.72, 45.0], [3.09, 0.39, 44.97], [1.25, 13.73, 44.97], [0.27, 2.37, 43.36], [4.07, 15.71, 43.36], [0.28, 0.38, 43.38], [4.06, 13.72, 43.38], [3.11, 2.38, 41.82], [1.24, 15.72, 41.81], [3.09, 0.38, 41.81], [1.25, 13.73, 41.82], [0.28, 2.38, 40.25], [4.06, 15.72, 40.25], [0.27, 0.38, 40.25], [4.08, 13.73, 40.25], [3.11, 2.38, 38.68], [1.24, 15.72, 38.68], [3.09, 0.38, 38.68], [1.25, 13.73, 38.68], [0.28, 2.38, 37.11], [4.06, 15.72, 37.11], [0.27, 0.38, 37.11], [4.08, 13.73, 37.11], [3.11, 2.38, 35.54], [1.24, 15.72, 35.54], [3.09, 0.38, 35.54], [1.25, 13.73, 35.54], [0.28, 2.36, 33.97], [4.06, 15.72, 33.99], [0.26, 0.39, 33.98], [4.08, 13.73, 33.98], [3.09, 2.35, 32.38], [1.23, 15.74, 32.41], [3.08, 0.38, 32.47], [1.26, 13.73, 32.41], [0.23, 2.34, 30.78], [4.01, 15.69, 30.86], [0.19, 0.37, 30.87], [4.1, 13.68, 30.85], [2.99, 2.19, 29.28], [1.2, 15.6, 29.3], [2.86, 0.36, 29.56], [1.29, 13.55, 29.26], [0.07, 7.58, 46.27], [4.27, 4.91, 46.26], [0.25, 5.76, 46.48], [4.09, 3.09, 46.48], [3.09, 7.71, 45.0], [1.26, 5.04, 45.0], [3.09, 5.72, 44.97], [1.25, 3.05, 44.97], [0.27, 7.71, 43.36], [4.07, 5.04, 43.36], [0.28, 5.71, 43.38], [4.06, 3.04, 43.38], [3.11, 7.71, 41.82], [1.24, 5.04, 41.81], [3.09, 5.72, 41.81], [1.25, 3.05, 41.82], [0.28, 7.71, 40.25], [4.06, 5.04, 40.25], [0.27, 5.72, 40.25], [4.08, 3.05, 40.25], [3.11, 7.71, 38.68], [1.24, 5.04, 38.68], [3.09, 5.72, 38.68], [1.25, 3.05, 38.68], [0.28, 7.71, 37.11], [4.06, 5.04, 37.11], [0.27, 5.72, 37.11], [4.08, 3.05, 37.11], [3.11, 7.71, 35.54], [1.24, 5.04, 35.54], [3.09, 5.72, 35.54], [1.25, 3.05, 35.54], [0.28, 7.71, 33.99], [4.06, 5.03, 33.98], [0.27, 5.72, 33.96], [4.07, 3.05, 33.94], [3.09, 7.71, 32.44], [1.26, 5.02, 32.45], [3.11, 5.71, 32.37], [1.22, 3.05, 32.35], [0.24, 7.77, 30.88], [4.14, 5.04, 30.84], [0.32, 5.77, 30.83], [4.04, 3.08, 30.75], [2.99, 7.94, 29.3], [1.49, 5.06, 29.53], [3.19, 5.93, 29.23], [1.22, 3.22, 29.18], [0.07, 12.92, 46.27], [4.27, 10.25, 46.26], [0.25, 11.1, 46.48], [4.09, 8.43, 46.48], [3.09, 13.05, 45.0], [1.26, 10.38, 45.0], [3.09, 11.06, 44.97], [1.25, 8.39, 44.97], [0.27, 13.05, 43.36], [4.07, 10.38, 43.36], [0.28, 11.05, 43.38], [4.06, 8.38, 43.38], [3.11, 13.05, 41.82], [1.24, 10.38, 41.81], [3.09, 11.06, 41.81], [1.25, 8.39, 41.82], [0.28, 13.05, 40.25], [4.06, 10.38, 40.25], [0.27, 11.06, 40.25], [4.08, 8.39, 40.25], [3.11, 13.05, 38.68], [1.24, 10.38, 38.68], [3.09, 11.06, 38.68], [1.25, 8.39, 38.68], [0.28, 13.05, 37.11], [4.06, 10.38, 37.11], [0.27, 11.06, 37.11], [4.08, 8.39, 37.11], [3.11, 13.05, 35.54], [1.24, 10.38, 35.54], [3.09, 11.06, 35.54], [1.25, 8.39, 35.54], [0.28, 13.06, 33.98], [4.07, 10.39, 33.99], [0.27, 11.06, 33.98], [4.07, 8.38, 33.97], [3.11, 13.05, 32.43], [1.26, 10.37, 32.44], [3.1, 11.06, 32.42], [1.24, 8.38, 32.42], [0.3, 13.01, 30.87], [4.1, 10.38, 30.91], [0.28, 11.03, 30.91], [4.04, 8.4, 30.87], [3.17, 13.03, 29.28], [1.14, 10.49, 29.21], [3.21, 10.95, 29.27], [1.13, 8.45, 29.3]], "relaxed_positions_A": [[4.04, 1.96, 7.28], [5.23, 3.95, 7.97], [5.23, 7.97, 7.96], [4.07, 5.96, 7.29], [1.42, 7.96, 9.53], [2.84, 1.95, 9.44], [2.84, 5.96, 9.42], [1.42, 3.96, 9.54], [4.21, 5.95, 11.49], [5.63, 7.95, 11.53], [5.64, 3.96, 11.54], [4.22, 1.96, 11.51], [1.41, 3.95, 13.51], [2.83, 5.95, 13.52], [2.83, 1.95, 13.52], [1.41, 7.96, 13.52], [4.24, 1.96, 15.52], [0.0, 3.96, 15.52], [0.0, 7.96, 15.52], [4.24, 5.96, 15.52], [1.41, 7.97, 17.52], [2.83, 1.96, 17.52], [2.83, 5.97, 17.52], [1.41, 3.97, 17.52], [4.24, 5.97, 19.52], [0.0, 7.98, 19.52], [0.0, 3.97, 19.52], [4.24, 1.97, 19.52], [1.41, 3.98, 21.52], [2.83, 5.98, 21.52], [2.83, 1.98, 21.52], [1.41, 7.99, 21.53], [4.27, 1.99, 23.46], [-0.01, 4.01, 23.53], [0.03, 7.98, 23.57], [4.24, 6.01, 23.56], [1.43, 7.96, 25.63], [2.73, 1.96, 25.32], [2.92, 5.96, 25.62], [1.44, 4.03, 25.53], [4.45, 5.8, 27.71], [5.45, 15.95, 27.46], [0.24, 3.5, 27.59], [4.16, 1.98, 27.21], [4.04, 9.97, 7.28], [5.23, 11.96, 7.97], [5.23, 15.98, 7.96], [4.07, 13.96, 7.29], [1.42, 15.96, 9.53], [2.84, 9.96, 9.44], [2.84, 13.97, 9.42], [1.42, 11.97, 9.54], [4.21, 13.96, 11.49], [5.63, 15.96, 11.53], [5.64, 11.97, 11.54], [4.22, 9.97, 11.51], [1.41, 11.96, 13.51], [2.83, 13.96, 13.52], [2.83, 9.96, 13.52], [1.41, 15.96, 13.52], [4.24, 9.96, 15.52], [0.0, 11.97, 15.52], [0.0, 15.97, 15.52], [4.24, 13.97, 15.52], [1.41, 15.97, 17.52], [2.83, 9.97, 17.52], [2.83, 13.97, 17.52], [1.41, 11.98, 17.52], [4.24, 13.98, 19.52], [5.65, 15.98, 19.52], [0.0, 11.98, 19.52], [4.24, 9.98, 19.52], [1.41, 11.99, 21.52], [2.83, 13.99, 21.52], [2.83, 9.99, 21.52], [1.41, 15.99, 21.53], [4.23, 9.96, 23.59], [5.64, 11.98, 23.54], [0.01, 15.98, 23.5], [4.27, 13.99, 23.45], [1.37, 15.95, 25.48], [2.76, 10.05, 25.58], [2.82, 13.96, 25.38], [1.39, 12.03, 25.53], [4.24, 13.81, 27.29], [0.11, 8.11, 27.72], [0.55, 12.49, 27.84], [3.8, 9.71, 27.84], [0.07, 2.23, 46.3], [4.27, 15.57, 46.3], [0.25, 0.41, 46.51], [4.09, 13.75, 46.51], [3.09, 2.36, 45.03], [1.26, 15.7, 45.03], [3.09, 0.37, 45.0], [1.25, 13.71, 45.0], [0.27, 2.36, 43.39], [4.07, 15.7, 43.39], [0.28, 0.36, 43.41], [4.06, 13.7, 43.41], [3.11, 2.36, 41.85], [1.23, 15.7, 41.85], [3.09, 0.37, 41.85], [1.25, 13.71, 41.85], [0.28, 2.36, 40.28], [4.06, 15.7, 40.28], [0.27, 0.37, 40.28], [4.08, 13.71, 40.28], [3.11, 2.36, 38.71], [1.23, 15.7, 38.71], [3.09, 0.37, 38.71], [1.25, 13.71, 38.71], [0.28, 2.36, 37.14], [4.06, 15.7, 37.14], [0.27, 0.37, 37.14], [4.08, 13.71, 37.14], [3.11, 2.36, 35.57], [1.23, 15.7, 35.57], [3.09, 0.37, 35.57], [1.25, 13.71, 35.57], [0.28, 2.35, 33.98], [4.07, 15.71, 34.02], [0.26, 0.37, 34.02], [4.08, 13.71, 34.01], [3.1, 2.34, 32.4], [1.23, 15.73, 32.43], [3.08, 0.37, 32.51], [1.26, 13.72, 32.44], [0.23, 2.32, 30.79], [4.01, 15.68, 30.89], [0.19, 0.36, 30.92], [4.1, 13.67, 30.88], [2.99, 2.18, 29.3], [1.2, 15.6, 29.32], [2.87, 0.35, 29.59], [1.29, 13.54, 29.29], [0.07, 7.57, 46.3], [4.27, 4.9, 46.3], [0.25, 5.75, 46.51], [4.09, 3.08, 46.51], [3.09, 7.7, 45.03], [1.26, 5.03, 45.03], [3.09, 5.71, 45.0], [1.25, 3.04, 45.0], [0.27, 7.69, 43.39], [4.07, 5.02, 43.39], [0.28, 5.7, 43.41], [4.06, 3.03, 43.41], [3.11, 7.7, 41.85], [1.23, 5.03, 41.85], [3.09, 5.7, 41.85], [1.25, 3.03, 41.85], [0.28, 7.7, 40.28], [4.06, 5.03, 40.28], [0.27, 5.7, 40.28], [4.08, 3.03, 40.28], [3.11, 7.7, 38.71], [1.23, 5.03, 38.71], [3.09, 5.7, 38.71], [1.25, 3.03, 38.71], [0.28, 7.7, 37.14], [4.06, 5.03, 37.14], [0.27, 5.7, 37.14], [4.08, 3.03, 37.14], [3.11, 7.7, 35.57], [1.23, 5.03, 35.57], [3.09, 5.7, 35.57], [1.25, 3.03, 35.57], [0.27, 7.7, 34.02], [4.06, 5.01, 34.0], [0.27, 5.7, 34.0], [4.06, 3.04, 33.98], [3.08, 7.7, 32.46], [1.25, 5.01, 32.47], [3.11, 5.7, 32.4], [1.22, 3.03, 32.37], [0.22, 7.76, 30.9], [4.12, 5.04, 30.85], [0.31, 5.76, 30.86], [4.03, 3.07, 30.78], [2.96, 7.93, 29.33], [1.46, 5.07, 29.52], [3.18, 5.92, 29.24], [1.21, 3.2, 29.19], [0.07, 12.9, 46.3], [4.27, 10.23, 46.3], [0.25, 11.08, 46.51], [4.09, 8.41, 46.51], [3.09, 13.04, 45.03], [1.26, 10.37, 45.03], [3.09, 11.04, 45.0], [1.25, 8.38, 45.0], [0.27, 13.03, 43.39], [4.07, 10.36, 43.39], [0.28, 11.03, 43.41], [4.06, 8.36, 43.41], [3.11, 13.04, 41.85], [1.23, 10.37, 41.85], [3.09, 11.04, 41.85], [1.25, 8.37, 41.85], [0.28, 13.04, 40.28], [4.06, 10.37, 40.28], [0.27, 11.04, 40.28], [4.08, 8.37, 40.28], [3.11, 13.04, 38.71], [1.23, 10.37, 38.71], [3.09, 11.04, 38.71], [1.25, 8.37, 38.71], [0.28, 13.04, 37.14], [4.06, 10.37, 37.14], [0.27, 11.04, 37.14], [4.08, 8.37, 37.14], [3.11, 13.04, 35.57], [1.23, 10.37, 35.57], [3.09, 11.04, 35.57], [1.25, 8.37, 35.57], [0.28, 13.04, 34.0], [4.07, 10.38, 34.01], [0.27, 11.04, 34.02], [4.07, 8.37, 34.01], [3.11, 13.04, 32.44], [1.25, 10.37, 32.47], [3.1, 11.04, 32.45], [1.23, 8.37, 32.45], [0.3, 13.0, 30.89], [4.1, 10.38, 30.92], [0.28, 11.02, 30.95], [4.02, 8.39, 30.91], [3.17, 13.02, 29.29], [1.13, 10.5, 29.23], [3.21, 10.93, 29.28], [1.1, 8.45, 29.34]], "largest_force_eV_per_A": 0.077}, "run_times": ["structure search with the learned potential PET-MAD and D3 (232 atoms): 396 s on 16 vCPUs (AMD EPYC).", "r²SCAN+rVV10 potentials and edges of a bulk crystal in our DFT code, 2 runs (4 atoms): 6 to 7 s each on 16 vCPUs (Intel Xeon).", "HSE06 band edges of a bulk crystal in our DFT code, 2 runs (4 atoms): 9 s each on 16 vCPUs (AMD EPYC, Intel Xeon).", "r²SCAN+rVV10 relaxation of a slab in our DFT code, 3 runs (88 to 232 atoms): 163 to 2,169 s each on 16 vCPUs (Intel Xeon).", "r²SCAN+rVV10 single point of a slab in our DFT code, 3 runs (88 to 232 atoms): 70 to 593 s each on 16 vCPUs (Intel Xeon)."]}